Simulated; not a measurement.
{"material": "amorphous Si₆₅Y₃₅ oxide", "family": "silicate, aluminate and oxynitride glasses", "design": {"Al": 0, "Mg": 0, "Sr": 0, "La": 0, "Y": 35, "Sc": 0, "Ta": 0, "Ti": 0, "nitrogen": 0}, "nominal_atomic_percent": {"Si": 23.01, "Y": 12.39, "O": 64.6}, "method": "One small cell of this glass, which a learned potential quenched from the melt. r²SCAN in the DFT code relaxed the atoms without spin, in a cell whose volume the potential had set, and HSE06 was run on the result. A gap lies between a cell's highest filled and lowest empty levels at Γ, so tail and defect states count. The formation energy is from the elements' crystals and O₂ and N₂ molecules, with no correction. The quench is many orders of magnitude faster than any real melt's, and the glass has no hydrogen or pores, so a deposited film may be denser or lighter. This composition may crystallise or unmix when it is really melted.", "check_against_measurements": "None of these values has been checked against measurements.", "atoms_in_the_cell": {"O": 53, "Si": 19, "Y": 10}, "shows_crystalline_order": false, "formation_energy_ev_per_atom": -3.184, "r2scan_gap_ev": 4.533, "hse06_gap_ev": 5.619, "relaxation": {"converged": true, "steps": 7, "energy_change_ev": -0.119, "largest_force_left_ev_per_angstrom": 0.041}, "structure_from_the_learned_potential": {"cubic_cell_side_angstrom": 10.484, "positions_angstrom": {"O": [[8.034, 0.192, 9.889], [1.096, 1.468, 7.155], [7.73, 8.872, 1.476], [1.492, 3.503, 4.684], [9.985, 7.894, 3.14], [10.365, 4.327, 2.642], [0.077, 5.614, 4.998], [2.007, 8.565, 3.537], [9.206, 2.292, 8.897], [9.253, 4.265, 0.154], [0.287, 10.127, 2.095], [7.477, 4.426, 3.195], [3.882, 3.304, 3.677], [3.382, 2.574, 6.304], [7.716, 7.006, 4.134], [2.178, 8.058, 9.299], [6.744, 7.658, 9.941], [5.263, 6.314, 8.109], [1.18, 9.783, 5.685], [3.327, 0.404, 7.858], [2.667, 2.671, 8.926], [0.337, 0.357, 9.997], [7.411, 4.307, 8.728], [7.946, 6.337, 1.475], [5.944, 0.455, 1.088], [5.711, 0.053, 6.558], [6.312, 2.042, 3.418], [3.794, 6.94, 0.785], [3.51, 9.427, 0.853], [2.249, 1.373, 1.422], [5.624, 1.036, 9.018], [7.221, 2.511, 0.155], [3.338, 0.197, 4.319], [1.068, 7.109, 7.214], [2.401, 5.25, 8.896], [8.648, 2.054, 4.331], [10.174, 2.065, 1.317], [5.77, 9.622, 3.31], [6.946, 7.792, 7.086], [3.823, 3.966, 0.475], [1.201, 4.134, 0.271], [1.29, 7.823, 1.156], [3.529, 8.417, 5.767], [8.424, 9.646, 4.496], [5.664, 6.432, 2.742], [2.047, 5.621, 3.135], [9.479, 5.689, 7.459], [9.641, 10.377, 7.747], [6.993, 3.771, 5.615], [9.417, 7.551, 10.078], [9.525, 7.805, 5.811], [4.984, 8.966, 8.547], [3.455, 5.093, 5.694]], "Si": [[9.4, 0.687, 9.139], [8.229, 3.378, 9.691], [2.732, 8.098, 0.362], [7.332, 3.084, 4.197], [8.101, 7.644, 0.481], [7.224, 5.99, 2.884], [10.395, 3.673, 1.178], [10.319, 6.497, 6.326], [6.044, 7.704, 8.443], [0.893, 4.795, 3.85], [3.115, 3.638, 5.079], [0.801, 8.602, 2.485], [0.796, 0.851, 1.088], [8.936, 8.11, 4.348], [4.951, 0.027, 7.949], [2.589, 1.894, 7.518], [6.651, 1.035, 10.255], [2.543, 9.398, 4.84], [2.645, 3.971, 9.892]], "Y": [[3.897, 5.196, 2.224], [4.17, 1.246, 2.656], [3.247, 6.5, 7.251], [5.422, 8.53, 1.449], [5.774, 8.895, 5.294], [9.973, 0.827, 5.73], [1.299, 9.576, 7.911], [0.332, 6.165, 9.327], [7.593, 0.338, 2.782], [7.238, 5.362, 6.994]]}}, "structure_relaxed_by_dft": {"cubic_cell_side_angstrom": 10.484, "positions_angstrom": {"O": [[7.993, 0.203, 9.869], [1.083, 1.446, 7.136], [7.758, 8.901, 1.475], [1.529, 3.503, 4.713], [10.04, 7.874, 3.149], [10.394, 4.272, 2.687], [0.134, 5.62, 5.005], [2.068, 8.556, 3.515], [9.173, 2.302, 8.948], [9.205, 4.235, 0.253], [0.342, 10.102, 2.088], [7.501, 4.451, 3.185], [3.899, 3.309, 3.686], [3.401, 2.563, 6.322], [7.744, 7.038, 4.082], [2.182, 8.051, 9.287], [6.739, 7.705, 9.941], [5.249, 6.329, 8.146], [1.167, 9.747, 5.669], [3.299, 0.386, 7.854], [2.611, 2.649, 8.927], [0.307, 0.342, 9.996], [7.422, 4.356, 8.809], [7.977, 6.361, 1.436], [5.914, 0.43, 1.077], [5.662, 0.108, 6.541], [6.336, 2.071, 3.386], [3.798, 6.935, 0.768], [3.483, 9.426, 0.845], [2.249, 1.383, 1.394], [5.597, 1.063, 9.003], [7.17, 2.509, 0.174], [3.303, 0.221, 4.318], [1.057, 7.118, 7.217], [2.376, 5.222, 8.898], [8.662, 2.063, 4.338], [10.171, 2.034, 1.33], [5.772, 9.642, 3.336], [6.917, 7.781, 7.073], [3.79, 3.925, 0.472], [1.169, 4.125, 0.275], [1.299, 7.792, 1.14], [3.539, 8.433, 5.763], [8.508, 9.666, 4.476], [5.694, 6.458, 2.71], [2.085, 5.6, 3.136], [9.485, 5.675, 7.447], [9.604, 10.39, 7.746], [6.999, 3.779, 5.602], [9.408, 7.598, 10.04], [9.512, 7.781, 5.803], [4.989, 8.98, 8.525], [3.498, 5.077, 5.714]], "Si": [[9.373, 0.695, 9.146], [8.204, 3.385, 9.752], [2.737, 8.089, 0.353], [7.346, 3.097, 4.184], [8.11, 7.688, 0.467], [7.249, 6.011, 2.844], [10.394, 3.645, 1.211], [10.321, 6.492, 6.326], [6.04, 7.716, 8.443], [0.94, 4.781, 3.859], [3.149, 3.624, 5.095], [0.844, 8.579, 2.477], [0.806, 0.838, 1.083], [8.967, 8.11, 4.327], [4.931, 0.038, 7.944], [2.573, 1.88, 7.513], [6.612, 1.038, 10.253], [2.544, 9.397, 4.834], [2.614, 3.947, 9.897]], "Y": [[3.928, 5.178, 2.202], [4.149, 1.266, 2.663], [3.251, 6.468, 7.27], [5.399, 8.525, 1.46], [5.755, 8.91, 5.336], [9.958, 0.821, 5.691], [1.273, 9.579, 7.909], [0.342, 6.189, 9.321], [7.576, 0.332, 2.773], [7.217, 5.337, 7.023]]}}, "run_times": ["a learned potential's quench at 7 K/ps in LAMMPS, 4 melts to a run, 4 runs (401 to 404 atoms): 5,010 to 5,789 s each on 4 vCPUs (AMD EPYC).", "a learned potential's quench of 6 small cells in LAMMPS (79 atoms): 173 s on 4 vCPUs (AMD EPYC).", "r²SCAN relaxation, 6 runs (79 to 82 atoms): 19 to 78 s each on 16 vCPUs (AMD EPYC, Intel Xeon).", "r²SCAN single point, 6 runs (79 to 82 atoms): 6 to 10 s each on 16 vCPUs (AMD EPYC).", "HSE06 single point, 6 runs (79 to 82 atoms): 12 to 36 s each on 16 vCPUs (AMD EPYC)."]}